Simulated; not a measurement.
{"formula": "La3Pd4Ga4", "space_group": "Immm", "property": "Bader charges", "method": {"name": "r²SCAN, with Bader's analysis of the density", "program": "our DFT code", "known_error": "In our tests on over 100 crystals, our DFT code's and VASP's mean charges of an element differed by 0.01 e in the median, and by about 0.3 e at most, in perchlorates, where our DFT code's match a calculation with all the electrons."}, "notes": ["Sites are numbered by element in the order of the structure's list, and are given only where an element's atoms differ by 0.05 e or more.", "A Bader charge is not an oxidation state: in a salt it's usually smaller, and in an alloy it also counts how the atoms share the space.", "Our own script averages the atoms' charges, and gives any maximum of the density on a bond between two like atoms of a non-metal or metalloid to those atoms.", "Electrons between the atoms, as in an electride, count as an atom's unless the density has a maximum there."], "caution": "The crystal's structure or ground state is in some doubt; see the notes after the results.", "structure": {"cell": {"a": 4.303, "b": 7.28, "c": 14.435}, "sites": [["La", "2a", 0, 0, 0], ["La", "4j", 0.5, 0, 0.3723], ["Pd", "4h", 0, 0.2041, 0.5], ["Pd", "4i", 0, 0, 0.2134], ["Ga", "8l", 0, 0.3087, 0.3261]], "relaxed_in": "r²SCAN", "starting_structure": "a guess, made by putting other elements into another crystal's structure, and relaxing or resizing it with learned potentials"}, "values": {"mean_charges_e": {"La": 1.47, "Pd": -1.08, "Ga": -0.02}, "charges_of_unlike_sites_e": {"La1": 1.53, "La2": 1.45, "Pd1": -1.13, "Pd2": -1.03}, "mean_basin_volumes_Å3": {"La": 21.6, "Pd": 23.0, "Ga": 17.2}}, "ground_state": {"method": "r²SCAN", "program": "our DFT code", "energy_above_hull_meV_per_atom": 0, "magnetic_order": "none"}, "notes_on_the_results": {"notes": ["The remaining notes are on the crystal's structure and ground state.", "Learned potentials relaxed some other structures of this formula and put them higher, and DFT didn't calculate them, so one may still be lower."]}, "run_times": {"this_property": ["Our DFT code, r²SCAN single point with Bader charges (11 atoms, 432 k-points): 15 s on 16 vCPUs (AMD EPYC)."]}}